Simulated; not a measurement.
{"series": "The ideal strength of wurtzite crystals in tension along [2 -1 -1 0]", "what_changes": "the crystal", "about": "These values are gathered from the members' own records, and the series may have further members that aren't given here. A pair of members is compared in the methods that have both. The methods disagree on it if two put it in opposite orders, each by more than any stated margin, and it's otherwise too close to tell if one is within that margin. Signs are counted likewise. A percentage is null where the mean size is within the margin. Agreement between methods doesn't show that they're right.", "quantities": [{"quantity": "the peak stress, in GPa", "methods_and_checks": ["The ideal strength is the first peak of the true stress against the engineering strain, along a path that keeps the cell's periodicity and the symmetry that the load leaves. It is an upper bound for a crystal with no defects, and real ones usually fail far below it. Each functional followed its own path in VASP 6.6.1 (a patched build), but any value of HSE06's is an estimate from a single point. On the cases calculated so far, the main method missed its check against published measurements, most of them taken from abstracts or at second hand: the limit in tension should be at least the strength of the best whiskers, nanowires and sheets, and was 2.4 times that at the median of 31 axes. But it was over 10% below in 5, mostly fcc metals along [1 1 0], whose measurements are themselves doubtful. Over all, the order was right in 84% of the pairs whose measurements differ by over 30%."], "members": [{"member": "wurtzite BeO", "note": "In r²SCAN the path becomes unstable at very roughly 20.1% strain and 43.8 GPa, which is 96% of its highest stress, by a long elastic wave that runs along about (0, -1, 0) in x, y and z and moves the atoms along (0, 0, 1), or else by a phonon at Γ, which is imaginary in the same test. The tests place it only between 43.7 and 45.1 GPa. Beyond that the crystal would leave this path. It may fail there, or turn into a less symmetric form that carries more, which wasn't followed.", "r2SCAN": 45.7, "PBEsol": 44.1, "RPBE": 40.0, "HSE06": 46.3}, {"member": "wurtzite BN", "note": "In r²SCAN the path becomes unstable at very roughly 15.3% strain and 85.0 GPa, which is 91% of its highest stress, by a long elastic wave that runs along about (0, -1, 0) in x, y and z and moves the atoms along (0, 0, -1). The tests place it only between 84.4 and 89.4 GPa. Beyond that the crystal would leave this path. It may fail there, or turn into a less symmetric form that carries more, which wasn't followed.", "r2SCAN": 93.0, "PBEsol": 96.0, "RPBE": 86.3, "HSE06": 100.7}, {"member": "wurtzite AlN", "r2SCAN": 37.0, "PBEsol": 31.2, "RPBE": 34.5, "HSE06": 36.3}, {"member": "wurtzite SiC", "r2SCAN": 62.3, "PBEsol": 58.1, "RPBE": 55.4, "HSE06": 64.5}, {"member": "wurtzite ZnO", "r2SCAN": 15.9, "PBEsol": 16.1, "RPBE": 17.0, "HSE06": 18.1}, {"member": "wurtzite ZnS", "r2SCAN": 11.7, "PBEsol": 11.5, "RPBE": 9.19, "HSE06": 11.8}, {"member": "wurtzite GaN", "r2SCAN": 39.1, "PBEsol": 36.6, "RPBE": 32.6, "HSE06": 40.4}, {"member": "wurtzite GaP", "r2SCAN": 17.2, "PBEsol": 15.4, "RPBE": 14.0, "HSE06": 17.8}, {"member": "wurtzite CdS", "r2SCAN": 6.08, "PBEsol": 6.35, "RPBE": 6.51, "HSE06": 7.57}, {"member": "wurtzite CdSe", "r2SCAN": 5.16, "PBEsol": 5.08, "RPBE": 5.08, "HSE06": 6.46}, {"member": "wurtzite InN", "r2SCAN": 19.7, "PBEsol": 19.1, "RPBE": 18.9, "HSE06": 21.8}, {"member": "wurtzite InP", "r2SCAN": 11.3, "PBEsol": 10.1, "RPBE": 9.8, "HSE06": 12.2}], "agreement": {"margin": 0.2, "all methods": {"on_each_member's_sign": {"agree": 12, "disagree": 0}, "on_each_pair's_order": {"agree": 63, "disagree": 3}}, "PBEsol against r2SCAN": {"on_each_member's_sign": {"agree": 12, "disagree": 0}, "on_each_pair's_order": {"agree": 65, "disagree": 1}, "mean_difference": -1.21, "mean_absolute_difference_as_percent_of_the_mean_size": 5.9, "mean_absolute_difference_in_changes_between_members_as_percent_of_their_mean_size": 8.8}, "RPBE against r2SCAN": {"on_each_member's_sign": {"agree": 12, "disagree": 0}, "on_each_pair's_order": {"agree": 63, "disagree": 3}, "mean_difference": -2.91, "mean_absolute_difference_as_percent_of_the_mean_size": 10.4, "mean_absolute_difference_in_changes_between_members_as_percent_of_their_mean_size": 11.8}, "HSE06 against r2SCAN": {"on_each_member's_sign": {"agree": 12, "disagree": 0}, "on_each_pair's_order": {"agree": 64, "disagree": 2}, "mean_difference": 1.65, "mean_absolute_difference_as_percent_of_the_mean_size": 5.8, "mean_absolute_difference_in_changes_between_members_as_percent_of_their_mean_size": 6.9}}}, {"quantity": "the strain at the peak, in per cent", "methods_and_checks": ["The ideal strength is the first peak of the true stress against the engineering strain, along a path that keeps the cell's periodicity and the symmetry that the load leaves. It is an upper bound for a crystal with no defects, and real ones usually fail far below it. Each functional followed its own path in VASP 6.6.1 (a patched build), but any value of HSE06's is an estimate from a single point. On the cases calculated so far, the main method missed its check against published measurements, most of them taken from abstracts or at second hand: the limit in tension should be at least the strength of the best whiskers, nanowires and sheets, and was 2.4 times that at the median of 31 axes. But it was over 10% below in 5, mostly fcc metals along [1 1 0], whose measurements are themselves doubtful. Over all, the order was right in 84% of the pairs whose measurements differ by over 30%."], "members": [{"member": "wurtzite BeO", "note": "In r²SCAN the path becomes unstable at very roughly 20.1% strain and 43.8 GPa, which is 96% of its highest stress, by a long elastic wave that runs along about (0, -1, 0) in x, y and z and moves the atoms along (0, 0, 1), or else by a phonon at Γ, which is imaginary in the same test. The tests place it only between 43.7 and 45.1 GPa. Beyond that the crystal would leave this path. It may fail there, or turn into a less symmetric form that carries more, which wasn't followed.", "r2SCAN": 27.5, "PBEsol": 27.5, "RPBE": 25.0}, {"member": "wurtzite BN", "note": "In r²SCAN the path becomes unstable at very roughly 15.3% strain and 85.0 GPa, which is 91% of its highest stress, by a long elastic wave that runs along about (0, -1, 0) in x, y and z and moves the atoms along (0, 0, -1). The tests place it only between 84.4 and 89.4 GPa. Beyond that the crystal would leave this path. It may fail there, or turn into a less symmetric form that carries more, which wasn't followed.", "r2SCAN": 22.5, "PBEsol": 25.0, "RPBE": 22.5}, {"member": "wurtzite AlN", "r2SCAN": 17.5, "PBEsol": 16.2, "RPBE": 18.4}, {"member": "wurtzite SiC", "r2SCAN": 27.5, "PBEsol": 27.5, "RPBE": 27.5}, {"member": "wurtzite ZnO", "r2SCAN": 17.5, "PBEsol": 17.5, "RPBE": 21.2}, {"member": "wurtzite ZnS", "r2SCAN": 25.0, "PBEsol": 25.0, "RPBE": 22.5}, {"member": "wurtzite GaN", "r2SCAN": 25.0, "PBEsol": 25.0, "RPBE": 27.5}, {"member": "wurtzite GaP", "r2SCAN": 27.5, "PBEsol": 25.0, "RPBE": 27.5}, {"member": "wurtzite CdS", "r2SCAN": 19.1, "PBEsol": 20.0, "RPBE": 25.0}, {"member": "wurtzite CdSe", "r2SCAN": 22.0, "PBEsol": 20.0, "RPBE": 25.0}, {"member": "wurtzite InN", "r2SCAN": 18.7, "PBEsol": 18.9, "RPBE": 22.5}, {"member": "wurtzite InP", "r2SCAN": 25.0, "PBEsol": 22.5, "RPBE": 30.0}], "agreement": {"margin": 2.0, "all methods": {"on_each_member's_sign": {"agree": 12, "disagree": 0}, "on_each_pair's_order": {"agree": 31, "disagree": 12, "too_close_to_tell": 23}}, "PBEsol against r2SCAN": {"on_each_member's_sign": {"agree": 12, "disagree": 0}, "on_each_pair's_order": {"agree": 45, "disagree": 1, "too_close_to_tell": 20}, "mean_difference": -0.392, "mean_absolute_difference_as_percent_of_the_mean_size": 4.3, "mean_absolute_difference_in_changes_between_members_as_percent_of_their_mean_size": 35.5}, "RPBE against r2SCAN": {"on_each_member's_sign": {"agree": 12, "disagree": 0}, "on_each_pair's_order": {"agree": 36, "disagree": 7, "too_close_to_tell": 23}, "mean_difference": 1.65, "mean_absolute_difference_as_percent_of_the_mean_size": 10.8, "mean_absolute_difference_in_changes_between_members_as_percent_of_their_mean_size": 71.2}}}]}